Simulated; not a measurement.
{"property": "cleavage with guests", "host": "Rh", "host_structure": "fcc", "plane": "(1 1 1)", "guest": "S on Rh sites", "coverage": "4.0 per nm², which is 1 in 4 of the plane's own cells", "series": ["The cleavage of fcc Rh on (1 1 1), with guests on Rh sites, 1 in 4 cells", "The cleavage of fcc Rh on (1 1 1), with S on Rh sites"], "definition": "The guests lie in an ordered sheet at the cut. The work of separation is the energy to part the crystal at a cut, per unit area, and so is the sum of the two new faces' energies. The rigid one moves the two sides apart with no atom relaxed, and the traction is its slope with the opening. The relaxed work's change for each guest is the guest's energy on the new face less that in the crystal, which is the segregation energy in Rice and Wang's theory of embrittlement. A negative one weakens the crystal. The number of guests is fixed, as in a fast fracture, and every cell is neutral. The relaxed work takes them from their lowest form in the crystal to their lowest on a face, and the rigid one parts the crystal as it has relaxed around them. The rigid values are those of one cut. The cut one layer further along, or one that leaves the guests on the other half, can be weaker. Other defects of the same atoms in the crystal, such as an interstitial guest beside a vacancy, weren't searched, and may be lower. The z axis is the plane's normal, so a slab's upper face is (1 1 1).", "method": "r²SCAN in VASP 6.6.1 (a patched build), on 28 sites that are 15.4 Å thick, in a cell of 5.37 × 5.37 Å at 60°, with about 12.5 Å of vacuum once they're apart. The learned potential PET-MAD ranked the plane's cuts, of which r²SCAN's lowest was taken, and searched the clean faces for a reconstruction in this cell. It then relaxed the guest from the faces' outermost Rh sites, and from each sort of Rh site in the crystal, in 22 relaxations. r²SCAN relaxed the lowest forms, and every value and structure here is DFT's. In the crystal the plane's lattice and the cell's lean were held, and its height relaxed on the coarser mesh, so the traction at no opening isn't quite zero. The guest was given no moment of its own in its relaxations. In the guest's relaxations, the host's own atoms were given moments only on a face whose clean form has some. Proposed forms in which a layer peels off, or a whole dense plane of a clean face slides onto other sites, were left out, since in a metastable crystal they begin another phase. The slab's middle, with 4 of its atoms, was held as in the crystal. The rest was relaxed on 25 k-points, and the energy is on 75 k-points, with Methfessel–Paxton smearing of 0.16 eV and, where its faces differ, a dipole correction. A relaxation had that only if the slab has a gap and its two vacuum levels differ by over 1 eV. The closed cell has the same points in the plane, and its cut was opened by lengthening its third vector, with fewer points along that as it opens, which can move the curve's tail by up to 3% of the work. All values are from plane waves to 600 eV and the PAW datasets Rh_sv_GW and S_h. Stresses were corrected for the basis's Pulay stress. Moments, parallel on each face, were tried on any d elements among the atoms that lose bonds. A magnetic state is given if it's over 4 meV lower, so where moments are just setting in, a traction can be too high by a few per cent of the peak. PBEsol, RPBE and r²SCAN+rVV10 repeated the key energies, and the traction at r²SCAN's peak, as single points on its structures, strained to their own lattices, but for r²SCAN+rVV10, which is on r²SCAN's. The other functionals had the starting moments of r²SCAN's magnetic states, and tried no others. Bader's charges are from critic2. Neighbours are listed out to 3.28 Å, or to 1.22 times the nearest one's distance if that is more, and gaps are those on the k-mesh. There is no spin–orbit coupling, zero-point motion or temperature.", "known_errors": "On the cases calculated so far, the main method missed its check against published measurements, most of them taken from abstracts or at second hand: against solutes' measured enthalpies of segregation to elements' surfaces, the sign was right in 63 of 69. The size was off by 85% (0.33 eV) at the median of 30, and typically 1.7 times the measured one, and the order was right in 87% of the pairs whose measurements differ by over 30%. In a few tests, a finer k-mesh, a thicker slab or single points in a second code, our DFT code, moved a guest's change in the relaxed work by about 0.01 eV, or under 1% of its cell's work. A harder search of 9 random cases moved none by over 0.01 eV. Those forms are included, but a face, or a guest on a site, may have a lower one too. The changes in the rigid work and the traction depend far more on the guest's form, and on how it lies to the cut: with N in AlN, two equally low forms give the first as 0.0 and −1.0 eV. ", "doubts": ["Some of these results are doubtful; see the notes after them."], "change_in_the_relaxed_work_eV_per_guest": {"r2SCAN": -1.69, "PBEsol": -1.65, "RPBE": -1.55, "r2SCAN+rVV10": -1.75}, "agreement_on_that_change": "The methods agree on the sign. They span 0.2 eV, or 12% of their mean size.", "change_in_the_relaxed_work_percent": {"r2SCAN": -23.9, "PBEsol": -21.7, "RPBE": -26.5, "r2SCAN+rVV10": -21.1}, "change_in_the_rigid_work_eV_per_guest": {"r2SCAN": -1.62, "PBEsol": -1.59, "RPBE": -1.48, "r2SCAN+rVV10": -1.69}, "change_in_the_peak_traction_percent": {"r2SCAN": -23.0, "PBEsol": -21.1, "RPBE": -23.6, "r2SCAN+rVV10": -21.9}, "agreement_on_the_traction's_change": "The methods agree on the sign. They span 2.5 percentage points, or 11% of their mean size.", "relaxed_work_of_separation_J_per_m2": {"with_guests": {"r2SCAN": 3.46, "PBEsol": 3.84, "RPBE": 2.69, "r2SCAN+rVV10": 4.2}, "clean": {"r2SCAN": 4.54, "PBEsol": 4.91, "RPBE": 3.65, "r2SCAN+rVV10": 5.32}}, "peak_traction_GPa": {"with_guests": {"r2SCAN": 26.6, "PBEsol": 29.9, "RPBE": 22.8, "r2SCAN+rVV10": 28.9}, "clean": {"r2SCAN": 34.5, "PBEsol": 37.8, "RPBE": 29.8, "r2SCAN+rVV10": 37.1}}, "cut": {"bonds_broken_in_the_cell": "12 Rh–Rh of 2.69 Å", "outermost_atoms": "4 Rh on both faces", "gap_between_its_atomic_planes_ang": 2.19}, "perfect_crystal_r2SCAN": {"space_group": "Fm-3m (225)", "conventional_cell_to_which_the_indices_refer": {"a_ang": 3.8}, "atoms": [{"element": "Rh", "neighbours_ang": "12 Rh at 2.687", "bader_charge_e": 0.0}]}, "guest_in_the_crystal_r2SCAN": {"distance_from_the_cut's_middle_ang": 1.12, "neighbours_ang": "1 Rh at 2.245, 2 Rh at 2.360, 2 Rh at 2.398, 2 Rh at 2.831, 5 Rh at 3.129", "bader_charge_e": -0.26, "expansion_along_the_normal_on_the_coarser_mesh_ang": 0.07, "that_on_the_finer_mesh_estimated_from_its_remaining_stress_ang": 0.05, "starts_on_the_coarser_mesh": [{"start": "one of the search's", "energy_eV": 0.51, "distance_from_the_cut's_middle_ang": 1.1, "neighbours_ang": "12 Rh at 2.688"}, {"start": "one of the search's", "ended": "as the one given"}], "structure": {"cell_ang": [[5.374, 0.0, 0.0], [2.687, 4.654, 0.0], [-2.687, -1.551, 15.43]], "atoms_ang": ["Rh 1.310 0.745 1.102", "Rh 2.649 1.529 3.300", "Rh 4.005 2.309 5.499", "Rh 5.355 3.088 7.698", "Rh 6.683 3.865 9.866", "Rh 8.016 4.629 12.066", "Rh 2.642 3.092 1.125", "Rh 3.997 3.857 3.290", "Rh 5.355 4.634 5.493", "Rh 6.694 5.409 7.701", "Rh 8.024 6.193 9.891", "Rh 9.345 6.995 12.070", "Rh 10.709 7.676 14.286", "Rh 3.971 0.727 1.121", "Rh 5.334 1.530 3.300", "Rh 6.694 2.313 5.490", "Rh 8.042 3.082 7.690", "Rh 9.371 3.864 9.901", "Rh 10.686 4.673 12.122", "Rh 12.290 5.412 14.311", "Rh 5.312 3.049 1.069", "Rh 6.683 3.857 3.325", "Rh 8.042 4.639 5.501", "Rh 9.380 5.412 7.692", "Rh 10.709 6.191 9.891", "Rh 12.059 6.977 12.089", "Rh 13.396 7.802 14.335", "S 10.045 5.412 14.311"]}}, "guest_on_a_face_r2SCAN": {"face": "upper", "height_over_the_host's_outermost_atom_ang": 0.1, "neighbours_ang": "1 Rh at 2.260, 2 Rh at 2.297, 1 Rh at 2.350, 1 Rh at 2.997, 1 Rh at 3.120, 1 Rh at 3.219, 1 Rh at 3.233, 1 Rh at 3.246", "bader_charge_e": -0.33, "work_function_eV": {"upper_face": 4.79, "lower_face": 5.14}, "starts_on_the_coarser_mesh": [{"start": "one of the search's", "ended": "as the one given"}], "structure": {"cell_ang": [[5.374, 0.0, 0.0], [2.687, 4.654, 0.0], [0.0, 0.0, 25.7]], "atoms_ang": ["Rh 1.340 0.783 6.297", "Rh 2.681 1.561 8.440", "Rh 4.022 2.335 10.627", "Rh 5.374 3.103 12.832", "Rh 6.698 3.891 15.009", "Rh 8.046 4.646 17.186", "Rh 2.680 3.112 6.297", "Rh 4.025 3.888 8.443", "Rh 5.373 4.659 10.619", "Rh 6.718 5.430 12.832", "Rh 8.050 6.215 15.031", "Rh 9.362 7.018 17.180", "Rh 10.751 7.563 19.374", "Rh 4.025 0.781 6.297", "Rh 5.365 1.563 8.445", "Rh 6.715 2.333 10.620", "Rh 8.061 3.103 12.832", "Rh 9.392 3.887 15.047", "Rh 10.680 4.715 17.316", "Rh 12.442 5.403 19.426", "Rh 5.370 3.113 6.300", "Rh 6.712 3.889 8.441", "Rh 8.059 4.661 10.621", "Rh 9.405 5.430 12.832", "Rh 10.733 6.203 15.047", "Rh 12.087 6.986 17.192", "Rh 13.460 7.779 19.396", "S 10.185 5.343 19.526"]}}, "clean_slab_r2SCAN": {"work_function_eV": 5.12, "largest_move_from_the_crystal's_sites_ang": 0.05}, "rigid_opening_with_guests_r2SCAN": {"columns": ["opening_ang", "energy_J_per_m2", "traction_GPa", "largest_moment_muB"], "rows": ["0 | 0.0 | 0.29 | –", "0.25 | 0.344 | 22.8 | –", "0.45 | 0.851 | 26.6 | –", "0.9 | 1.939 | 20.4 | –", "1.4 | 2.727 | 11.6 | –", "2.2 | 3.291 | 3.89 | 0.45", "apart | 3.555 | – | 0.46"]}, "rigid_opening_clean_r2SCAN": {"columns": ["opening_ang", "energy_J_per_m2", "traction_GPa"], "rows": ["0 | 0.0 | 0.17", "0.25 | 0.437 | 29.2", "0.45 | 1.093 | 34.5", "0.65 | 1.77 | 32.6", "0.9 | 2.513 | 26.8", "1.4 | 3.545 | 15.1", "2.2 | 4.276 | 4.88", "apart | 4.594 | –"]}, "notes_on_the_results": {"doubts": ["From either of two starts, a single point for PBEsol's value kept under half the moments of the state that it repeats, so it may be another magnetic state's.", "From either of two starts, a single point for RPBE's value kept under half the moments of the state that it repeats, so it may be another magnetic state's.", "r²SCAN gave the host's atoms at the faces moments of up to 0.46 μB, though the crystal isn't a magnet. It tends to overstate metals' magnetism."]}, "run_times": ["r²SCAN relaxation of the crystal, in VASP (1 atoms): 168 s on 16 vCPUs (AMD EPYC).", "a search of cuts and their faces on the learned potential PET-MAD (7 atoms): 60 s on 16 vCPUs (Intel Xeon).", "r²SCAN relaxation of a slab, in VASP (7 atoms): 399 s on 16 vCPUs (AMD EPYC).", "r²SCAN trial of moments, in VASP (7 atoms): 632 s on 16 vCPUs (AMD EPYC).", "r²SCAN relaxation of a slab, from a shake, in VASP (7 atoms): 745 s on 16 vCPUs (AMD EPYC).", "a search of faces in a wider cell on the learned potential PET-MAD (28 atoms): 215 s on 16 vCPUs (AMD EPYC).", "r²SCAN relaxation of a slab, in VASP, 2 runs (28 atoms): 482 to 4,784 s each on 32 vCPUs (AMD EPYC).", "r²SCAN trial of moments, in VASP (28 atoms): 1,344 s on 32 vCPUs (AMD EPYC).", "r²SCAN relaxation of a slab, from a shake, in VASP (28 atoms): 6,677 s on 32 vCPUs (AMD EPYC).", "a search of a guest's sites on the learned potential PET-MAD (28 atoms): 118 s on 16 vCPUs (AMD EPYC).", "r²SCAN single point of the closed cell, in VASP, 3 runs (28 atoms): 384 to 1,604 s each on 32 vCPUs (AMD EPYC, Intel Xeon).", "r²SCAN single point of a slab, in VASP, 4 runs (28 atoms): 1,616 to 24,279 s each on 32 vCPUs (AMD EPYC, Intel Xeon).", "r²SCAN single point of a partly opened cut, in VASP, 11 runs (28 atoms): 842 to 30,716 s each on 32 vCPUs (AMD EPYC, Intel Xeon).", "PBEsol relaxation of the crystal, in VASP (1 atoms): 27 s on 16 vCPUs (AMD EPYC).", "PBEsol single point of the closed cell, in VASP, 2 runs (28 atoms): 501 to 781 s each on 32 vCPUs (AMD EPYC, Intel Xeon).", "PBEsol single point of a slab, in VASP, 5 runs (28 atoms): 475 to 8,820 s each on 32 vCPUs (AMD EPYC, Intel Xeon).", "PBEsol single point of a partly opened cut, in VASP, 2 runs (28 atoms): 564 to 2,665 s each on 32 vCPUs (AMD EPYC).", "RPBE relaxation of the crystal, in VASP (1 atoms): 35 s on 16 vCPUs (AMD EPYC).", "RPBE single point of the closed cell, in VASP, 2 runs (28 atoms): 401 to 1,308 s each on 32 vCPUs (AMD EPYC).", "RPBE single point of a slab, in VASP, 5 runs (28 atoms): 646 to 8,241 s each on 32 vCPUs (AMD EPYC, Intel Xeon).", "RPBE single point of a partly opened cut, in VASP, 2 runs (28 atoms): 758 to 5,953 s each on 32 vCPUs (AMD EPYC).", "r²SCAN+rVV10 single point of the closed cell, in VASP, 2 runs (28 atoms): 573 to 1,911 s each on 32 vCPUs (AMD EPYC).", "r²SCAN+rVV10 single point of a slab, in VASP, 4 runs (28 atoms): 882 to 7,802 s each on 32 vCPUs (AMD EPYC, Intel Xeon).", "r²SCAN+rVV10 single point of a partly opened cut, in VASP, 2 runs (28 atoms): 1,178 to 4,565 s each on 32 vCPUs (AMD EPYC).", "r²SCAN relaxation of the crystal with its guest, in VASP, 2 runs (28 atoms): 1,093 to 1,425 s each on 32 vCPUs (AMD EPYC).", "a single point, in VASP, with no result as it passed its time limit: 36,004 s on 32 vCPUs (AMD EPYC)."]}